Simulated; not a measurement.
{"material": "Pm-3m Ca₃PN(110) on Fd-3m Si(110)", "family": "junctions of semiconductors and insulators", "design": {"substrate": "Si", "film": "Ca3PN", "fit": 1}, "method": "One abrupt interface between two stoichiometric slabs in vacuum, at 0 K, with the film strained to the substrate. Indices are on the axes of each space group's standard setting. Each crystal was relaxed beforehand in r²SCAN+rVV10 in VASP. The learned potential PET-MAD ranked its faces and endings, and with D3 chose the arrangement, and but for magnetic metals and some other magnets set the film's thinning and inner displacements and each slab's far face, which DFT holds as they are. r²SCAN+rVV10 in our DFT code (PAW, 480 eV, dipole correction) relaxed up to 6 Å on each side of the interface, and the same atoms of each slab alone, for up to three pairs of endings. The values are those of the pair with the highest work of separation less the cost of its two cuts, which is the potential's less what the bare slabs gain in DFT. Band edges are those of the unstrained bulk crystals in HSE06, plus any spin–orbit shift from r²SCAN in VASP, lined up by the atoms' potentials in each slab's middle, and followed to the interface along any field there.", "check_against_measurements": {"summary": "The valence offsets were compared with published measurements on 103 pairs, whatever face was measured, and the conduction offsets on 40, many of them derived from measured gaps. They were 0.91 and 0.93 eV off (root mean square). Half of the valence offsets were within 0.38 eV, but 19 missed by over 1 eV, and the worst by 3.9 eV. Sorted afterwards, those with a face that is said to be made neutral by a partly filled plane, or with a warning of a field, did no better than predicting no change, and those with a gap of over 6 eV were about 1.2 eV off. The work and the dipole are unchecked. About a fifth of the library was added after this comparison: most of its magnets, ordered alloys and semimetals, every crystal of over 24 atoms, and those with Pr, Nd or a noble gas.", "properties": {"valence offset": {"bar": "missed, with a mean error in a change of 0.92 eV, against a bar of 0.35 and 1.76 for predicting no change", "least_change_taken_as_resolved": "0.95 eV"}, "conduction offset": {"bar": "missed, with a mean error in a change of 0.70 eV, against a bar of 0.35 and 1.42 for predicting no change", "least_change_taken_as_resolved": "0.95 eV"}}}, "known_limit": "Our DFT code often warns that a k-mesh, which is shifted off Γ, lacks the crystal's symmetry. For 107 bulk crystals with that warning, the HSE06 gaps were within 0.1 eV of VASP's. Its effect on the slabs is untested.", "warnings": ["Nothing tests how far the two crystals would react in time, or whether this interface could be grown. Other faces, endings or oxygen contents can give very different values."], "caution": "Some of these results are doubtful; see the notes after them.", "substrate": {"formula": "Si", "space_group": "Fd-3m", "lattice_lengths_A": [5.431, 5.431, 5.431], "face": "(110)", "cells_in_the_ending": 1, "outer_planes_before_relaxing": "Si₂, Si₂ at 1.9 Å", "hse06_gap_eV": 1.12, "r2scan_rvv10_gap_without_spin_orbit_coupling_eV": 0.72, "spin_orbit_coupling_included": false, "bare_ionisation_energy_eV": 5.51, "bare_electron_affinity_eV": 4.4}, "film": {"formula": "Ca3PN", "space_group": "Pm-3m", "lattice_lengths_A": [4.697, 4.697, 4.697], "face": "(110)", "cells_in_the_ending": 1, "outer_planes_before_relaxing": "Ca, CaPN at 1.7 Å (the cut goes through a plane of Ca₂, and leaves it partly filled, with Ca)", "on_the_relaxed_bare_face": "each element's outermost atom lies at a depth of 0.0 Å for Ca, 1.0 Å for N and 1.3 Å for P", "note": "The lattice lengths are the unstrained crystal's, and the bare levels the strained film's.", "hse06_gap_eV": 1.62, "r2scan_rvv10_gap_without_spin_orbit_coupling_eV": 1.11, "spin_orbit_coupling_included": false, "bare_ionisation_energy_eV": 2.19, "bare_electron_affinity_eV": 0.57}, "fit": "2 cells of Ca₃PN(110) on 3 of Si(110), with [1-10] along [1-1-2], in 62.6 Å² and 148 atoms; the film is strained by +0.1% and +0.1% in the plane and +0.0% along its normal", "values": {"valence_offset_eV": 0.08, "conduction_offset_eV": 0.58, "work_of_separation_J_per_m2": 1.7, "shortest_distance_across_A": 1.69, "interface_dipole_eV": -3.25, "alignment": "between types I and II, as the two valence edges are nearly level"}, "standard_errors": {}, "definitions": {"valence_offset_eV": "The film's valence edge less the substrate's.", "conduction_offset_eV": "The film's conduction edge less the substrate's.", "work_of_separation_J_per_m2": "The energy to part the interface into two relaxed slabs, with the film still strained.", "shortest_distance_across_A": "The shortest distance between an atom of the substrate and one of the film.", "interface_dipole_eV": "How far joining raises the film's levels against the substrate's, from where a common vacuum level puts them."}, "search": ["the learned potential PET-MAD, with D3's dispersion, relaxed 32 placings, and has a work of separation of 1.11 J/m² for this one", "Si ends, before relaxing and in one cell of its face, in Si₂, Si₂ at 1.9 Å", "Ca₃PN ends, before relaxing and in one cell of its face, in Ca, CaPN at 1.7 Å (the cut goes through a plane of Ca₂, and leaves it partly filled, with Ca)", "the far face of Si, away from the interface, is capped with hydrogen, which the count of atoms includes"], "other_endings": [], "bonding": "shortest distance across 1.69 Å (N–Si, the film's atom first); contacts within 1.17 times their covalent radii and 0.7 Å of both atoms' shortest: N–Si 1.6 per nm² at 1.69 Å, P–Si 1.6 per nm² at 2.38 Å, Ca–Si 14.4 per nm² at 2.79–3.35 Å", "structure": {"cell_A": [[3.84, 5.431, 0.0], [-7.681, 5.431, 0.0], [0.0, 0.0, 60.48]], "symbols": "Si Si Si Si Si Si Si Si Si Si Si Si Si Si Si Si Si Si Si Si Si Si Si Si H H Si Si Si Si Si Si Si Si Si Si Si Si Si Si Si Si Si Si Si Si Si Si Si Si H H Si Si Si Si Si Si Si Si Si Si Si Si Si Si Si Si Si Si Si Si Si Si Si Si H H Ca Ca P N Ca Ca Ca P N Ca Ca Ca P N Ca Ca Ca P N Ca Ca Ca P N Ca Ca Ca P N Ca Ca Ca P N Ca Ca Ca P N Ca Ca Ca P N Ca Ca Ca P N Ca Ca Ca P N Ca Ca Ca P N Ca Ca Ca P N Ca Ca Ca P N Ca", "substrate_atoms": 78, "positions_from_the_learned_potential_A": [[-3.83, 6.79, 8.01], [-1.91, 5.45, 8.01], [-5.75, 4.08, 9.91], [-3.83, 8.15, 9.91], [-3.84, 6.79, 11.83], [-1.92, 5.44, 11.83], [-1.92, 9.5, 13.74], [-3.84, 8.15, 13.74], [-3.84, 6.79, 15.66], [-1.92, 5.43, 15.66], [-5.76, 4.07, 17.58], [-3.84, 8.15, 17.58], [-3.84, 6.79, 19.5], [-1.92, 5.43, 19.5], [-1.92, 9.5, 21.42], [-3.84, 8.15, 21.42], [-3.84, 6.79, 23.34], [-1.92, 5.43, 23.34], [-5.75, 4.08, 25.28], [-3.85, 8.15, 25.27], [-3.87, 6.82, 27.22], [-1.94, 5.51, 27.09], [-5.75, 4.28, 29.3], [-3.87, 8.47, 28.88], [-3.83, 7.65, 6.8], [-1.91, 4.58, 6.8], [0.01, 1.35, 8.01], [-5.75, 5.45, 8.01], [1.93, 4.08, 9.91], [0.01, 2.72, 9.91], [0.0, 1.36, 11.83], [-5.76, 5.44, 11.83], [1.92, 4.07, 13.74], [0.0, 2.72, 13.74], [0.0, 1.36, 15.66], [-5.76, 5.43, 15.66], [1.92, 4.07, 17.58], [0.0, 2.72, 17.58], [-0.0, 1.36, 19.5], [-5.76, 5.43, 19.5], [1.92, 4.07, 21.42], [0.0, 2.72, 21.42], [0.0, 1.36, 23.34], [-5.76, 5.43, 23.34], [1.91, 4.07, 25.27], [-0.01, 2.7, 25.28], [-0.02, 1.34, 27.22], [-5.77, 5.43, 27.22], [1.8, 4.15, 29.29], [-0.04, 2.56, 29.24], [0.01, 2.22, 6.8], [-5.75, 4.58, 6.8], [0.01, 6.79, 8.01], [1.93, 5.45, 8.01], [-1.91, 4.08, 9.91], [-3.83, 2.72, 9.91], [0.0, 6.79, 11.83], [1.92, 5.44, 11.83], [-1.92, 4.07, 13.74], [0.0, 8.15, 13.74], [-0.0, 6.79, 15.66], [1.92, 5.43, 15.66], [-1.92, 4.07, 17.58], [-3.84, 2.72, 17.58], [-0.0, 6.79, 19.5], [1.92, 5.43, 19.5], [-1.92, 4.07, 21.42], [-3.84, 2.72, 21.42], [0.0, 6.79, 23.34], [1.92, 5.43, 23.34], [-1.93, 4.07, 25.23], [0.0, 8.14, 25.26], [0.02, 6.74, 27.17], [1.93, 5.36, 27.24], [-1.87, 3.82, 28.62], [-3.92, 2.9, 28.85], [0.01, 7.65, 6.8], [1.93, 4.58, 6.8], [-2.08, 4.13, 53.68], [2.33, 6.28, 52.64], [0.48, 3.67, 52.34], [-3.21, 2.52, 52.62], [-0.55, 6.27, 51.17], [-2.5, 3.52, 50.65], [0.57, 3.79, 49.26], [-1.4, 1.0, 49.2], [-1.38, 5.1, 49.27], [-2.33, 3.76, 47.62], [-0.41, 6.47, 47.62], [-1.37, 1.04, 45.96], [0.55, 3.76, 45.96], [-3.29, 2.4, 45.96], [-0.41, 6.47, 44.3], [-2.33, 3.76, 44.3], [0.55, 3.76, 42.63], [-1.37, 1.04, 42.63], [-1.37, 5.12, 42.63], [-2.33, 3.76, 40.97], [-0.41, 6.47, 40.97], [-1.37, 1.04, 39.31], [0.55, 3.76, 39.31], [-3.29, 2.4, 39.31], [-0.41, 6.47, 37.65], [-2.33, 3.76, 37.65], [0.63, 3.87, 36.02], [-1.39, 1.03, 36.31], [-1.38, 5.08, 36.0], [-2.36, 3.35, 34.54], [-0.56, 6.25, 34.02], [2.2, 6.0, 31.9], [0.48, 3.64, 33.06], [-3.22, 2.4, 32.6], [-2.02, 4.05, 31.56], [-5.92, 6.84, 53.68], [-1.51, 9.0, 52.64], [-3.36, 6.38, 52.34], [-7.05, 5.24, 52.62], [-4.39, 8.99, 51.17], [-6.34, 6.24, 50.65], [-3.27, 6.51, 49.26], [-5.24, 3.72, 49.2], [-5.22, 7.81, 49.27], [-6.17, 6.47, 47.62], [-4.25, 9.19, 47.62], [-5.21, 3.76, 45.96], [-3.29, 6.47, 45.96], [-7.13, 5.12, 45.96], [-4.25, 9.19, 44.3], [-6.17, 6.47, 44.3], [-3.29, 6.47, 42.63], [-5.21, 3.76, 42.63], [-5.21, 7.83, 42.63], [-6.17, 6.47, 40.97], [-4.25, 9.19, 40.97], [-5.21, 3.76, 39.31], [-3.29, 6.47, 39.31], [-7.13, 5.12, 39.31], [-4.25, 9.19, 37.65], [-6.17, 6.47, 37.65], [-3.34, 6.41, 35.88], [-5.2, 3.74, 36.22], [-5.23, 7.81, 36.01], [-6.54, 6.34, 34.52], [-4.41, 8.97, 34.01], [-1.55, 8.98, 32.33], [-3.37, 6.37, 32.89], [-7.17, 5.18, 32.66], [-5.98, 6.75, 31.41]], "relaxed_positions_A": [[-3.83, 6.79, 8.01], [-1.91, 5.45, 8.01], [-5.75, 4.08, 9.91], [-3.83, 8.15, 9.91], [-3.84, 6.79, 11.83], [-1.92, 5.44, 11.83], [-1.92, 9.5, 13.74], [-3.84, 8.15, 13.74], [-3.84, 6.79, 15.66], [-1.92, 5.43, 15.66], [-5.76, 4.07, 17.58], [-3.84, 8.15, 17.58], [-3.84, 6.79, 19.5], [-1.92, 5.43, 19.5], [-1.92, 9.5, 21.42], [-3.84, 8.15, 21.42], [-3.84, 6.79, 23.34], [-1.92, 5.43, 23.34], [-5.73, 4.06, 25.26], [-3.83, 8.12, 25.34], [-3.84, 6.87, 27.42], [-1.91, 5.49, 27.25], [-5.75, 3.69, 28.9], [-4.0, 8.27, 29.5], [-3.83, 7.65, 6.8], [-1.91, 4.58, 6.8], [0.01, 1.35, 8.01], [-5.75, 5.45, 8.01], [1.93, 4.08, 9.91], [0.01, 2.72, 9.91], [0.0, 1.36, 11.83], [-5.76, 5.44, 11.83], [1.92, 4.07, 13.74], [0.0, 2.72, 13.74], [0.0, 1.36, 15.66], [-5.76, 5.43, 15.66], [1.92, 4.07, 17.58], [0.0, 2.72, 17.58], [0.0, 1.36, 19.5], [-5.76, 5.43, 19.5], [1.92, 4.07, 21.42], [0.0, 2.72, 21.42], [0.0, 1.36, 23.34], [-5.76, 5.43, 23.34], [1.96, 4.07, 25.24], [0.05, 2.71, 25.25], [0.07, 1.35, 27.14], [-5.68, 5.38, 27.2], [1.71, 4.36, 29.29], [-0.1, 2.82, 28.97], [0.01, 2.22, 6.8], [-5.75, 4.58, 6.8], [0.01, 6.79, 8.01], [1.93, 5.45, 8.01], [-1.91, 4.08, 9.91], [-3.83, 2.72, 9.91], [0.0, 6.79, 11.83], [1.92, 5.44, 11.83], [-1.92, 4.07, 13.74], [0.0, 8.15, 13.74], [0.0, 6.79, 15.66], [1.92, 5.43, 15.66], [-1.92, 4.07, 17.58], [-3.84, 2.72, 17.58], [0.0, 6.79, 19.5], [1.92, 5.43, 19.5], [-1.92, 4.07, 21.42], [-3.84, 2.72, 21.42], [0.0, 6.79, 23.34], [1.92, 5.43, 23.34], [-1.87, 4.12, 25.28], [0.04, 8.16, 25.27], [0.29, 6.95, 27.29], [2.04, 5.36, 27.18], [-2.28, 3.43, 28.45], [-3.88, 3.51, 30.2], [0.01, 7.65, 6.8], [1.93, 4.58, 6.8], [-2.58, 4.59, 52.82], [1.82, 6.75, 51.78], [-0.03, 4.13, 51.48], [-3.72, 2.99, 51.75], [-1.06, 6.74, 50.3], [-3.01, 3.98, 49.79], [0.07, 4.26, 48.39], [-1.91, 1.47, 48.33], [-1.89, 5.56, 48.4], [-2.84, 4.22, 46.75], [-0.92, 6.94, 46.75], [-1.88, 1.5, 45.09], [0.04, 4.22, 45.09], [-3.8, 2.86, 45.09], [-0.92, 6.94, 43.43], [-2.84, 4.22, 43.43], [0.04, 4.22, 41.77], [-1.88, 1.5, 41.77], [-1.88, 5.58, 41.77], [-2.84, 4.22, 40.11], [-0.92, 6.94, 40.11], [-1.88, 1.5, 38.44], [0.04, 4.22, 38.44], [-3.8, 2.86, 38.44], [-0.92, 6.94, 36.78], [-2.84, 4.22, 36.78], [0.06, 4.21, 35.3], [-1.96, 1.5, 35.32], [-1.9, 5.58, 35.09], [-2.74, 4.08, 33.49], [-0.59, 6.69, 33.54], [2.25, 6.95, 31.2], [-0.22, 4.09, 32.32], [-3.87, 2.6, 31.62], [-1.1, 5.89, 30.27], [-6.43, 7.3, 52.82], [-2.02, 9.46, 51.78], [-3.87, 6.84, 51.48], [-7.56, 5.7, 51.75], [-4.9, 9.45, 50.3], [-6.85, 6.7, 49.79], [-3.77, 6.97, 48.39], [-5.75, 4.18, 48.33], [-5.73, 8.28, 48.4], [-6.68, 6.94, 46.75], [-4.76, 9.65, 46.75], [-5.72, 4.22, 45.09], [-3.8, 6.94, 45.09], [-7.64, 5.58, 45.09], [-4.76, 9.65, 43.43], [-6.68, 6.94, 43.43], [-3.8, 6.94, 41.77], [-5.72, 4.22, 41.77], [-5.72, 8.29, 41.77], [-6.68, 6.94, 40.11], [-4.76, 9.65, 40.11], [-5.72, 4.22, 38.44], [-3.8, 6.94, 38.44], [-7.64, 5.58, 38.44], [-4.76, 9.65, 36.78], [-6.68, 6.94, 36.78], [-3.79, 6.97, 35.07], [-5.6, 4.16, 35.17], [-5.74, 8.26, 35.07], [-7.12, 6.86, 33.71], [-5.19, 9.47, 33.0], [-2.13, 9.35, 32.24], [-3.71, 7.02, 31.51], [-7.54, 5.54, 31.95], [-6.22, 6.35, 30.3]], "largest_force_eV_per_A": 0.072}, "notes_on_the_results": {"warnings": ["Alone, the slab of Si has states deep in its gap, as a face that isn't fully reconstructed does. Its bare levels, the dipole and the work may therefore be far from a real surface's, and so may the line-up where the crystals hardly bond.", "Ca₃PN's bare levels, and so the dipole, are those of its partly filled plane, and may be far from a real surface's. So may the line-up, where the crystals hardly bond.", "The joined cell has rearranged, moving an atom of Si in Si by 1.4 Å and an atom of Ca in Ca₃PN by 2.4 Å, and another search could end elsewhere."]}, "run_times": ["structure search with the learned potential PET-MAD and D3 (148 atoms): 554 s on 16 vCPUs (AMD EPYC).", "r²SCAN+rVV10 potentials and edges of a bulk crystal in our DFT code, 2 runs (2 to 5 atoms): 4 to 5 s each on 16 vCPUs (AMD EPYC, Intel Xeon).", "HSE06 band edges of a bulk crystal in our DFT code, 2 runs (2 to 5 atoms): 6 to 7 s each on 16 vCPUs (AMD EPYC, Intel Xeon).", "r²SCAN+rVV10 relaxation of a slab in our DFT code, 4 runs (70 to 148 atoms): 60 to 1,776 s each on 16 vCPUs (AMD EPYC, Intel Xeon).", "r²SCAN+rVV10 single point of a slab in our DFT code, 3 runs (70 to 148 atoms): 15 to 176 s each on 16 vCPUs (AMD EPYC)."]}